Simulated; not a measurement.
{"material": "Pnma GeS(100) on R-3m RbNdS₂(0001)", "family": "junctions of semiconductors and insulators", "design": {"substrate": "RbNdS2", "film": "GeS", "fit": 1}, "method": "One abrupt interface between two stoichiometric slabs in vacuum, at 0 K, with the film strained to the substrate. Indices are on the axes of each space group's standard setting. Each crystal was relaxed beforehand in r²SCAN+rVV10 in VASP. The learned potential PET-MAD ranked its faces and endings, and with D3 chose the arrangement, and but for magnetic metals and some other magnets set the film's thinning and inner displacements and each slab's far face, which DFT holds as they are. r²SCAN+rVV10 in our DFT code (PAW, 480 eV, dipole correction) relaxed up to 6 Å on each side of the interface, and the same atoms of each slab alone, for up to three pairs of endings. The values are those of the pair with the highest work of separation less the cost of its two cuts, which is the potential's less what the bare slabs gain in DFT. Band edges are those of the unstrained bulk crystals in HSE06, plus any spin–orbit shift from r²SCAN in VASP, lined up by the atoms' potentials in each slab's middle, and followed to the interface along any field there.", "check_against_measurements": {"summary": "The valence offsets were compared with published measurements on 103 pairs, whatever face was measured, and the conduction offsets on 40, many of them derived from measured gaps. They were 0.91 and 0.93 eV off (root mean square). Half of the valence offsets were within 0.38 eV, but 19 missed by over 1 eV, and the worst by 3.9 eV. Sorted afterwards, those with a face that is said to be made neutral by a partly filled plane, or with a warning of a field, did no better than predicting no change, and those with a gap of over 6 eV were about 1.2 eV off. The work and the dipole are unchecked. About a fifth of the library was added after this comparison: most of its magnets, ordered alloys and semimetals, every crystal of over 24 atoms, and those with Pr, Nd or a noble gas.", "properties": {"valence offset": {"bar": "missed, with a mean error in a change of 0.92 eV, against a bar of 0.35 and 1.76 for predicting no change", "least_change_taken_as_resolved": "0.95 eV"}, "conduction offset": {"bar": "missed, with a mean error in a change of 0.70 eV, against a bar of 0.35 and 1.42 for predicting no change", "least_change_taken_as_resolved": "0.95 eV"}}}, "warnings": ["The 4f electrons of Nd are held in the core, as for a trivalent atom, by pslibrary's PAW files with an added f projector that was set by agreement with VASP.", "In real RbNdS₂, 4f levels can lie inside this gap, which may then be narrower, and neither code has them.", "Nothing tests how far the two crystals would react in time, or whether this interface could be grown. Other faces, endings or oxygen contents can give very different values."], "caution": "Some of these results are doubtful; see the notes after them.", "substrate": {"formula": "RbNdS2", "space_group": "R-3m", "lattice_lengths_A": [4.196, 4.196, 22.913], "face": "(0001)", "cells_in_the_ending": 2, "outer_planes_before_relaxing": "Rb, S₂ at 2.3 Å", "on_the_relaxed_bare_face": "each element's outermost atom lies at a depth of 0.0 Å for Rb, 1.9 Å for S and 3.5 Å for Nd", "hse06_gap_eV": 3.08, "r2scan_rvv10_gap_without_spin_orbit_coupling_eV": 2.53, "spin_orbit_coupling_included": true, "bare_ionisation_energy_eV": 2.47, "bare_electron_affinity_eV": -0.61}, "film": {"formula": "GeS", "space_group": "Pnma", "lattice_lengths_A": [10.519, 3.602, 4.409], "face": "(100)", "cells_in_the_ending": 1, "outer_planes_before_relaxing": "GeS, GeS at 2.5 Å", "on_the_relaxed_bare_face": "each element's outermost atom lies at a depth of 0.0 Å for Ge and 0.3 Å for S", "note": "The lattice lengths are the unstrained crystal's, and the bare levels the strained film's.", "hse06_gap_eV": 1.69, "r2scan_rvv10_gap_without_spin_orbit_coupling_eV": 1.3, "spin_orbit_coupling_included": true, "bare_ionisation_energy_eV": 5.07, "bare_electron_affinity_eV": 3.38}, "fit": "2 cells of GeS(100) on 2 of RbNdS₂(0001), with [001] along [11-20], in 30.5 Å² and 64 atoms; the film is strained by +0.9% and −4.8% in the plane and +0.9% along its normal", "values": {"valence_offset_eV": -1.0, "conduction_offset_eV": -2.38, "work_of_separation_J_per_m2": 0.24, "shortest_distance_across_A": 3.49, "interface_dipole_eV": 1.6, "alignment": "staggered (type II), with the lower conduction edge in GeS and the higher valence edge in RbNdS₂"}, "standard_errors": {}, "definitions": {"valence_offset_eV": "The film's valence edge less the substrate's.", "conduction_offset_eV": "The film's conduction edge less the substrate's.", "work_of_separation_J_per_m2": "The energy to part the interface into two relaxed slabs, with the film still strained.", "shortest_distance_across_A": "The shortest distance between an atom of the substrate and one of the film.", "interface_dipole_eV": "How far joining raises the film's levels against the substrate's, from where a common vacuum level puts them."}, "search": ["the learned potential PET-MAD, with D3's dispersion, relaxed 32 placings, and has a work of separation of 0.41 J/m² for this one", "RbNdS₂(0001) is made neutral by a partly filled outer plane, and ends, before relaxing and in 2 cells of its face, in Rb, S₂ at 2.3 Å", "GeS ends, before relaxing and in one cell of its face, in GeS, GeS at 2.5 Å", "the potential has no spin, and was given La in place of Nd"], "other_endings": [], "bonding": "shortest distance across 3.49 Å (S–Rb, the film's atom first); contacts within 1.17 times their covalent radii and 0.7 Å of both atoms' shortest: S–Rb 3.3 per nm² at 3.49 Å, Ge–Rb 6.6 per nm² at 3.63–3.70 Å", "structure": {"cell_A": [[-2.098, 3.634, 0.0], [-6.294, -3.634, 0.0], [0.0, 0.0, 64.0]], "symbols": "Rb S S Nd Nd S S Rb Rb S S Nd Nd S S Rb Rb S S Nd Nd S S Rb Ge S S Ge Ge S S Ge Ge S S Ge Ge S S Ge Ge S S Ge Ge S S Ge Ge S S Ge Ge S S Ge Ge S S Ge Ge S S Ge", "substrate_atoms": 24, "positions_from_the_learned_potential_A": [[-4.23, -0.02, 7.3], [-6.28, -1.2, 9.34], [-2.13, -1.22, 9.3], [-2.09, 1.22, 10.85], [-4.22, -2.43, 10.92], [-4.18, 0.01, 12.46], [-0.02, -0.01, 12.46], [-4.2, 2.42, 14.72], [-6.29, -1.21, 14.72], [-6.29, 1.21, 17.01], [-2.1, 1.21, 17.01], [-8.39, -0.0, 18.54], [-4.2, -0.0, 18.54], [-4.2, 2.42, 20.06], [-6.29, -1.21, 20.06], [-2.1, 1.21, 22.36], [-6.29, 1.21, 22.36], [-4.22, -0.01, 24.55], [-8.37, 0.01, 24.56], [-6.31, -1.22, 26.21], [-2.08, -1.2, 26.13], [-2.12, 1.21, 27.65], [-6.27, 1.22, 27.71], [-4.14, 0.01, 29.76], [-3.6, -0.76, 56.7], [-2.83, 1.54, 56.4], [-3.35, -1.18, 54.33], [-3.08, 1.98, 54.05], [-4.21, 0.32, 51.29], [-1.84, -0.15, 51.01], [-4.46, 0.76, 48.9], [-1.59, -0.59, 48.62], [-3.64, -0.62, 45.98], [-2.86, 1.67, 45.7], [-3.38, -1.06, 43.6], [-3.12, 2.11, 43.31], [-4.21, 0.32, 40.68], [-1.84, -0.15, 40.4], [-4.46, 0.76, 38.29], [-1.59, -0.59, 38.01], [-3.6, -0.78, 35.27], [-2.81, 1.51, 34.95], [-3.32, -1.26, 32.87], [-3.02, 1.94, 32.61], [-6.75, -2.57, 56.7], [-5.97, -0.28, 56.4], [-6.5, -3.0, 54.33], [-6.23, 0.16, 54.05], [-7.36, -1.5, 51.29], [-4.98, -1.97, 51.01], [-7.61, -1.06, 48.9], [-4.73, -2.41, 48.62], [-6.79, -2.43, 45.98], [-6.01, -0.15, 45.7], [-6.53, -2.88, 43.6], [-6.26, 0.29, 43.31], [-7.36, -1.5, 40.68], [-4.98, -1.97, 40.4], [-7.61, -1.06, 38.29], [-4.73, -2.41, 38.01], [-6.75, -2.6, 35.29], [-5.97, -0.31, 34.96], [-6.49, -3.04, 32.89], [-6.24, 0.09, 32.63]], "relaxed_positions_A": [[-4.23, -0.02, 7.3], [-6.28, -1.2, 9.34], [-2.13, -1.22, 9.3], [-2.09, 1.22, 10.85], [-4.22, -2.43, 10.92], [-4.18, 0.01, 12.46], [-0.02, -0.01, 12.46], [-4.2, 2.42, 14.72], [-6.29, -1.21, 14.72], [-6.29, 1.21, 17.01], [-2.1, 1.21, 17.01], [-8.39, 0.0, 18.54], [-4.2, 0.0, 18.54], [-4.2, 2.42, 20.06], [-6.29, -1.21, 20.06], [-2.1, 1.21, 22.36], [-6.29, 1.21, 22.36], [-4.2, -0.02, 24.63], [-8.36, 0.0, 24.64], [-6.3, -1.24, 26.21], [-2.07, -1.21, 26.14], [-2.1, 1.19, 27.66], [-6.26, 1.2, 27.7], [-4.13, -0.03, 29.69], [-3.58, -0.84, 56.62], [-2.8, 1.46, 56.32], [-3.33, -1.26, 54.25], [-3.06, 1.9, 53.97], [-4.19, 0.24, 51.21], [-1.82, -0.23, 50.93], [-4.44, 0.68, 48.82], [-1.56, -0.67, 48.54], [-3.62, -0.7, 45.91], [-2.84, 1.59, 45.62], [-3.36, -1.14, 43.52], [-3.1, 2.03, 43.23], [-4.19, 0.24, 40.6], [-1.82, -0.23, 40.32], [-4.44, 0.68, 38.21], [-1.56, -0.67, 37.93], [-3.62, -0.75, 35.26], [-2.84, 1.54, 34.97], [-3.36, -1.2, 32.88], [-3.07, 1.98, 32.62], [-6.72, -2.65, 56.62], [-5.95, -0.36, 56.32], [-6.48, -3.08, 54.25], [-6.21, 0.08, 53.97], [-7.33, -1.58, 51.21], [-4.96, -2.05, 50.93], [-7.59, -1.14, 48.82], [-4.71, -2.49, 48.54], [-6.77, -2.51, 45.91], [-5.99, -0.23, 45.62], [-6.51, -2.96, 43.52], [-6.24, 0.21, 43.23], [-7.33, -1.58, 40.6], [-4.96, -2.05, 40.32], [-7.59, -1.14, 38.21], [-4.71, -2.49, 37.93], [-6.76, -2.58, 35.27], [-5.99, -0.28, 34.97], [-6.51, -3.01, 32.89], [-6.26, 0.14, 32.63]], "largest_force_eV_per_A": 0.012}, "notes_on_the_results": {"warnings": ["RbNdS₂'s bare levels, and so the dipole, are those of its partly filled plane, and may be far from a real surface's. So may the line-up, where the crystals hardly bond.", "The slab of GeS carries a field, by which its levels are put 0.13 eV lower at the interface than in its middle. The values are less sure for that."]}, "run_times": ["structure search with the learned potential PET-MAD and D3 (64 atoms): 141 s on 16 vCPUs (AMD EPYC).", "r²SCAN+rVV10 potentials and edges of a bulk crystal in our DFT code, 2 runs (4 to 8 atoms): 6 s each on 16 vCPUs (AMD EPYC, Intel Xeon).", "HSE06 band edges of a bulk crystal in our DFT code (4 atoms): 14 s on 16 vCPUs (AMD EPYC).", "HSE06 band edges of a bulk crystal in our DFT code (8 atoms): 6 s on 16 vCPUs (AMD EPYC).", "r²SCAN+rVV10 relaxation of a slab in our DFT code, 3 runs (24 to 64 atoms): 25 to 162 s each on 16 vCPUs (AMD EPYC).", "r²SCAN+rVV10 single point of a slab in our DFT code, 3 runs (24 to 64 atoms): 19 to 133 s each on 16 vCPUs (AMD EPYC)."]}